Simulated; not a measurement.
{"capacitor": "A film of wurtzite Al₀.₆₇Sc₀.₃₃N (0001), 8 cation planes thick, at the polar bulk's lattice, between Al(111) electrodes, polarised upwards, with one N vacancy in the outermost layer at the top face", "model": "It's a periodic stack at 0 K, which starts as one domain with abrupt, coherent interfaces, though the search may move their outermost anions. One slab of the electrode joins the film's top to the next image's bottom, which shorts the capacitor. The cell's area is 55.3 Å², each plane has 6 of the film's cations, and the electrodes are strained onto it. The alloy is one ordered arrangement, with the same composition in every layer, and its rarer cations in zigzag chains of neighbours across the film, so its gap can differ from a random alloy's. Unless a change is named, the film starts stoichiometric, in whole bilayers. Polarisation is counted from the flat, layered form's, so it points to the metal-polar face.", "method": "Plane-wave PAW DFT in VASP 6.6.1 at 520 eV, with 3 irreducible k-points, Gaussian smearing of 0.15 eV and no spin. For each face the learned potential PET-MAD proposed structures, from a basin-hopping search of the registry and the outermost atoms' places, at one orientation of the electrode. Where it found several low ones, they were ranked by three DFT steps each, in a film of 6 cation planes whose middle was held as in the bulk. The whole stack's atoms and its third cell vector were then relaxed in r²SCAN+rVV10, with PET-MAD proposing the steps. Every other method is a single point on that structure. In that relaxed stack PET-MAD tried 6 anions to take. After three DFT steps its best starts had 0.00 eV, 0.01 eV and 0.00 eV (from the unrelaxed site) over the one that was relaxed in r²SCAN+rVV10, as a neutral cell. The defect repeats every 55 Å² (1.8×10¹⁴ cm⁻²), with its nearest image 5.6 Å away. A defect can trade electrons with the electrodes, and a charged one is then a sheet of charge, which can cost more than a dilute one would. The N goes to N₂ at 0 K, with no zero-point energy or correction of the molecule's binding. Where atoms took each other's sites, the defect is given where it ended. The emptied site is carried with the cation planes beside it. The bands' shifts are those of the electrostatic potential at the cations. A barrier is the distance from the Fermi level to the film's band edge, extrapolated to its outermost cations along the straight line of the electrostatic potential at its middle's atoms, whose slope is the field. In a polar (001) fluorite that line is fitted with a tail from each face, which falls to 31% a plane, so its field is the one that the middle would have without the faces' distortions. r²SCAN+rVV10's edges are those of a crystal that repeats the film's middle, on a Γ-centred mesh and without spin–orbit coupling. A layer's offset is null where it lacks a fifth or more of the bulk's anions.", "known_errors": "These energies have no measured values to be checked against. Faces of nearly the same energy can have very different barriers, and the search can miss a lower one. Between HfO₂, Hf₀.₅Zr₀.₅O₂ and ZrO₂ on one electrode, beyond the usual shift between those films, 30% of the barriers differed by over 0.25 eV (14% of their mean), and the worst by 2.5 eV, which can reverse the change on switching. So such a difference may come from the face that was found, and not from the film or electrode.", "numerical_checks": "The relaxation took 3 DFT points, and left a largest force of 0.025 eV/Å. A single point with spin ended with no moment over 0.05 µB.", "the_film's_bulk": {"lattice": "stress-free", "atoms_in_its_cell": 12, "that_cell's_r²SCAN+rVV10_edges_A": [5.636, 5.657, 4.96], "angles_deg": [90.0, 90.0, 119.9], "gaps_eV": {"r²SCAN+rVV10": 3.28, "PBEsol": 2.8, "LDA": 2.75, "RPBE": 2.94, "TASK": 3.93, "HSE06": 4.2}, "the_polar_phase's_r²SCAN+rVV10_polarisation_across_the_film_uC_per_cm2": 106.3, "its_PBEsol_optical_permittivity": 5.7}, "the_electrodes": {"crystal": "fcc Al", "face": "Al(111)", "r²SCAN+rVV10_bulk_a_b_c_A": [3.984, 3.984, 3.984], "principal_strains_to_fit_the_film_percent": [0.5, 0.0], "atomic_planes": 5, "atoms_in_its_first_plane": {"Al": 8}}, "energy_to_make_it_eV": {"r²SCAN+rVV10": 4.0, "PBEsol": 3.55, "LDA": 3.99, "RPBE": 3.02, "the_methods_agree_in_sign": "yes", "PBEsol_on_a_finer_k-mesh": 3.58}, "without_the_defect": {"outcome": "It stays polar, with 101% of the bulk's polarisation across its middle.", "r²SCAN+rVV10_barriers_at_the_bottom_and_top_eV": {"for_electrons": [0.99, 1.13], "for_holes": [2.35, 2.22]}, "r²SCAN+rVV10_upward_field_MV_per_cm": 0.8}, "r²SCAN+rVV10_surroundings": {"the_emptied_site": {"height_above_the_bottom_cation_plane_A": 16.89, "its_nearest_atoms_before_A": "Al 1.89; Al 1.89; Sc 2.11; Sc 2.11", "and_after_A": "Al 1.91; Al 2.00; Sc 2.13; Sc 2.22"}, "electrons_that_the_electrode's_own_atoms_gain_at_the_bottom_and_top_by_Bader": [0.04, -0.06], "cation_planes_from_the_bottom": {"height_A": [0.0, 2.49, 4.98, 7.46, 9.94, 12.42, 14.88, 17.45], "cations'_offset_above_their_layer's_anions_A": [0.48, 0.5, 0.5, 0.5, 0.5, 0.49, 0.49, 0.58], "that_offset_in_the_bulk_A": [0.5, 0.5, 0.5, 0.5, 0.5, 0.5, 0.5, 0.5], "states_at_the_Fermi_level_per_eV_and_cation": [0.036, 0.0041, 0.00062, 0.00018, 0.00036, 0.0018, 0.013, 0.085], "cations'_mean_Bader_charge_e": [2.22, 2.23, 2.22, 2.23, 2.23, 2.23, 2.21, 1.71], "that_offset_without_the_defect_A": [0.49, 0.51, 0.51, 0.51, 0.51, 0.5, 0.5, 0.54], "the_defect's_shift_of_the_bands_against_the_Fermi_level_eV": [-0.01, -0.03, -0.06, -0.1, -0.15, -0.17, -0.2, -0.13]}}, "r²SCAN+rVV10_structure": {"formula": "Sc16N47Al72", "cell_A": [[5.636, 0.0, 0.0], [0.0, 9.81, 0.0], [-2.68, 2.545, 32.296]], "only_these_atoms_are_printed": "those within 4.5 Å of the defect", "the_emptied_site_x_y_z_A": [2.62, 4.92, 16.89], "atoms_x_y_z_A": "N 4.56 1.81 14.33; N 1.74 6.70 14.34; N 4.56 8.01 14.34; N 1.74 3.11 14.35; N 4.81 4.91 14.49; Sc 2.72 4.91 14.67; Al 2.79 8.15 14.94; Al 5.59 3.24 14.95; Al 2.79 1.66 14.95; Al 5.60 6.58 14.97; N 2.84 8.05 16.83; N 0.03 3.17 16.84; N 2.86 1.76 16.85; N 0.04 6.67 16.87; Al 4.65 8.19 17.40; Al 1.84 3.25 17.42; Al 4.66 1.66 17.42; Sc 4.66 4.91 17.49; Al 1.82 6.63 17.53; Al 2.96 5.86 19.93; Al 1.58 3.41 20.08; Al 4.33 3.37 20.10; Al 0.14 5.83 20.14"}, "notes_on_the_results": {"doubts": ["In this stack, the bottom electrode's plane 1, counted from the film, rearranged, with atoms 0.4 Å (rms) from its crystal's sites.", "In the capacitor that it's compared with, the bottom electrode's plane 1, counted from the film, rearranged, with atoms 0.4 Å (rms) from its crystal's sites."]}, "run_times": ["r²SCAN+rVV10 relaxation of the film's bulk crystal in VASP (12 atoms): 1,844 s on 32 vCPUs (AMD EPYC).", "r²SCAN+rVV10, PBEsol, LDA, RPBE, TASK band edges of the film's bulk crystal in VASP (12 atoms): 82 s on 32 vCPUs (Intel Xeon).", "HSE06 band edges of the film's bulk crystal in VASP (12 atoms): 927 s on 32 vCPUs (AMD EPYC).", "r²SCAN+rVV10 Berry phases and PBEsol optical permittivity of the film's bulk crystal in VASP (12 atoms): 672 s on 32 vCPUs (AMD EPYC).", "r²SCAN+rVV10 relaxation of an electrode's bulk crystal in VASP (4 atoms): 194 s on 16 vCPUs (AMD EPYC).", "r²SCAN+rVV10 relaxation and single points of a molecule in VASP (2 atoms): 178 s on 16 vCPUs (AMD EPYC).", "search for an interface's structure with the learned potential PET-MAD, 2 runs (88 atoms): 438 to 482 s each on 32 vCPUs (Intel Xeon).", "first relaxation of a capacitor with the learned potential PET-MAD, 6 runs (112 to 136 atoms): 15 to 31 s each on 8 vCPUs (AMD EPYC, Intel Xeon).", "r²SCAN+rVV10 relaxation of a capacitor in VASP, with steps from PET-MAD, 9 runs (112 to 136 atoms): 1,036 to 2,783 s each on 32 vCPUs (AMD EPYC, Intel Xeon).", "search for a defect's site with the learned potential PET-MAD (136 atoms): 66 s on 32 vCPUs (AMD EPYC).", "r²SCAN+rVV10 single point of a capacitor in VASP, with Bader charges by critic2, 2 runs (135 to 136 atoms): 701 to 1,052 s each on 32 vCPUs (AMD EPYC, Intel Xeon).", "PBEsol, LDA, RPBE single points of a capacitor in VASP, 2 runs (135 to 136 atoms): 631 to 670 s each on 32 vCPUs (AMD EPYC, Intel Xeon).", "PBEsol single point of a capacitor in VASP, 2 runs (135 to 136 atoms): 477 to 750 s each on 32 vCPUs (Intel Xeon).", "r²SCAN+rVV10 single point of a capacitor with spin in VASP, 2 runs (135 to 136 atoms): 1,684 to 1,771 s each on 32 vCPUs (AMD EPYC, Intel Xeon).", "TASK single point of a capacitor in VASP (136 atoms): 753 s on 32 vCPUs (AMD EPYC).", "r²SCAN+rVV10 band edges and Berry phase of a crystal that repeats the film's middle in VASP (12 atoms): 106 s on 32 vCPUs (AMD EPYC)."]}